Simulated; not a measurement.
{"series": "The ideal strength of MAX-phase crystals in shear on (0 0 0 1) along [1 -1 0 0]", "what_changes": "the crystal", "about": "These values are gathered from the members' own records, and the series may have further members that aren't given here. A pair of members is compared in the methods that have both. The methods disagree on it if two put it in opposite orders, each by more than any stated margin, and it's otherwise too close to tell if one is within that margin. Signs are counted likewise. A percentage is null where the mean size is within the margin. Agreement between methods doesn't show that they're right.", "quantities": [{"quantity": "the peak stress, in GPa", "methods_and_checks": ["The ideal strength is the first peak of the true stress against the engineering strain, along a path that keeps the cell's periodicity and the symmetry that the load leaves. It is an upper bound for a crystal with no defects, and real ones usually fail far below it. Each functional followed its own path in VASP 6.6.1 (a patched build). On the cases calculated so far, the main method missed its check against published measurements, most of them taken from abstracts or at second hand: a crystal's lowest limit in shear differed from the stress at an indenter's first pop-in by 38% (1.9 GPa) at the median of 22 crystals, and was the higher in 12, and the order was right in 83% of the pairs whose measurements differ by over 30%."], "members": [{"member": "MAX-phase Ti2AlC", "r2SCAN": 9.87, "PBEsol": 9.34, "RPBE": 8.63}, {"member": "MAX-phase Ti2AlN", "r2SCAN": 12.7, "PBEsol": 12.0, "RPBE": 11.0}, {"member": "MAX-phase V2AlC", "r2SCAN": 14.5, "PBEsol": 13.9, "RPBE": 12.5}], "agreement": {"margin": 0.2, "all methods": {"on_each_member's_sign": {"agree": 3, "disagree": 0}, "on_each_pair's_order": {"agree": 3, "disagree": 0}}, "PBEsol against r2SCAN": {"on_each_member's_sign": {"agree": 3, "disagree": 0}, "on_each_pair's_order": {"agree": 3, "disagree": 0}, "mean_difference": -0.61, "mean_absolute_difference_as_percent_of_the_mean_size": 4.9, "mean_absolute_difference_in_changes_between_members_as_percent_of_their_mean_size": 3.7}, "RPBE against r2SCAN": {"on_each_member's_sign": {"agree": 3, "disagree": 0}, "on_each_pair's_order": {"agree": 3, "disagree": 0}, "mean_difference": -1.65, "mean_absolute_difference_as_percent_of_the_mean_size": 13.3, "mean_absolute_difference_in_changes_between_members_as_percent_of_their_mean_size": 16.4}}}, {"quantity": "the strain at the peak, in per cent", "methods_and_checks": ["The ideal strength is the first peak of the true stress against the engineering strain, along a path that keeps the cell's periodicity and the symmetry that the load leaves. It is an upper bound for a crystal with no defects, and real ones usually fail far below it. Each functional followed its own path in VASP 6.6.1 (a patched build). On the cases calculated so far, the main method missed its check against published measurements, most of them taken from abstracts or at second hand: a crystal's lowest limit in shear differed from the stress at an indenter's first pop-in by 38% (1.9 GPa) at the median of 22 crystals, and was the higher in 12, and the order was right in 83% of the pairs whose measurements differ by over 30%."], "members": [{"member": "MAX-phase Ti2AlC", "r2SCAN": 11.5, "PBEsol": 11.1, "RPBE": 11.4}, {"member": "MAX-phase Ti2AlN", "r2SCAN": 12.2, "PBEsol": 12.2, "RPBE": 12.7}, {"member": "MAX-phase V2AlC", "r2SCAN": 12.2, "PBEsol": 11.8, "RPBE": 11.8}], "agreement": {"margin": 2.0, "all methods": {"on_each_member's_sign": {"agree": 3, "disagree": 0}, "on_each_pair's_order": {"agree": 0, "disagree": 0, "too_close_to_tell": 3}}, "PBEsol against r2SCAN": {"on_each_member's_sign": {"agree": 3, "disagree": 0}, "on_each_pair's_order": {"agree": 0, "disagree": 0, "too_close_to_tell": 3}, "mean_difference": -0.267, "mean_absolute_difference_as_percent_of_the_mean_size": 2.2, "mean_absolute_difference_in_changes_between_members_as_percent_of_their_mean_size": null}, "RPBE against r2SCAN": {"on_each_member's_sign": {"agree": 3, "disagree": 0}, "on_each_pair's_order": {"agree": 0, "disagree": 0, "too_close_to_tell": 3}, "mean_difference": 0.0, "mean_absolute_difference_as_percent_of_the_mean_size": 2.8, "mean_absolute_difference_in_changes_between_members_as_percent_of_their_mean_size": null}}}]}